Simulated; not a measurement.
{"title": "Ordered monolayers of R–SH (R = dodecyl) on bare α-Al₂O₃(0001)", "method": "Plane-wave PAW DFT in VASP 6.6.1, at 0 K with no vibrations. rev-vdW-DF2 relaxed the structures, and r²SCAN+rVV10, optB88-vdW and BEEF-vdW are single points on those. The three vdW-DFs use VASP's recommended PAW datasets at 500 eV, and r²SCAN+rVV10 harder ones at 600 eV. The single points have real-space projectors, a dipole correction and on a metal a finer mesh of k-points than the relaxations. Smearing is Gaussian, of 0.15 eV on a metal and otherwise 0.03, and energies are extrapolated to none. At each density, rigid molecules with extended chains were packed from random starts, the learned potential PET-MAD-S with D3 relaxed and varied the best of those, and DFT relaxed the lowest few. The free molecule is the lowest of up to four conformers, with its chain extended. A second search on the potential began from the lowest arrangements of the heads and their protons that it had found with ethyl tails.", "known_errors": "This kind of calculation missed our marks against measured monolayers, each of which was compared at its measured density, or else at the one with the lowest energy per molecule. For 33 layers the change of work function was off by 0.5 to 0.6 eV (69 to 87%, by the functional), mostly too negative, which is about as poor as guessing one value. Only 8 of those were measured from a clean face, and there rev-vdW-DF2 was off by 0.4 eV (56%). The tilts of 22 were off by 23° (109%), mostly too large. The thicknesses of 13 were off by 18%, and the densities of 18 by 19%, both mostly too small. The energies are unchecked. A second, harder search of 55 random layers found a packing over 0.1 eV lower for 3 of them, by up to 0.3 eV (16%). It moved their changes of work function, which depend strongly on the packing, by about 0.14 eV (12%) on average, and by up to 1.6 eV. Finer k-points moved 16 layers' energies by at most 0.02 eV (0.3% on average). The layer is a perfect crystal with at most three molecules in its cell, on a flat face. So small a cell can space the heads unevenly, which overstates a layer's crowding. A real layer has disordered chains, domains and pinholes, and may rebuild the face, as thiolates do on Cu, Ag and Au by binding adatoms. The search started from the stated form of the head, with acidic protons free to move, so another form may be lower. No barrier to forming the layer, or to its falling apart, was calculated. The energies leave out the entropy that a gas loses on binding, and any solvent, so they don't by themselves say which density forms. ", "face": {"name": "bare α-Al₂O₃(0001)", "made": "The slab was cut from the bulk crystal, with 4 Al–O₃–Al layers, of which the lowest is held. Its back is bare and relaxed. It keeps the lattice constants of r²SCAN+rVV10, and was relaxed again in each layer's own cell."}, "molecule": {"formula": "C₁₂H₂₆S", "smiles": "SCCCCCCCCCCCC", "R": "dodecyl"}, "equation": "R–SH → RS* + H*", "notation": "* marks what is on the face, and a negative energy is downhill from the clean face and the gas. The H* is on one of the face's anions. A tilt is from the face's normal, and the thickness runs from the clean face's highest atom to each molecule's highest, both other than H, and is averaged over the cell's molecules. The change of work function is that of the vacuum level over the face, against that under the slab. It leaves out band bending.", "layers": [{"molecules_per_nm²": 5.11, "area_per_molecule_Å²": 19.6, "molecules_in_the_cell": 1, "k_points": "4×4", "energy_of_the_equation_per_molecule_eV": {"rev-vdW-DF2": -2.32, "r²SCAN+rVV10": -2.41, "optB88-vdW": -2.81, "BEEF-vdW": -1.78}, "energy_per_area_in_rev-vdW-DF2_eV_per_nm²": -11.8, "tilt_of_each_tail_degrees": [31], "thickness_Å": 15.7, "gauche_bonds_within_the_cell's_tails": 0, "each_molecule's_bonds_to_the_face_Å": ["S–Al 2.21"], "packings_relaxed_with_the_potential": 158, "DFT's_other_packings_above_it_eV_per_molecule": [0.11, 0.14]}, {"molecules_per_nm²": 3.41, "area_per_molecule_Å²": 29.3, "molecules_in_the_cell": 2, "k_points": "2×4", "energy_of_the_equation_per_molecule_eV": {"rev-vdW-DF2": -2.34, "r²SCAN+rVV10": -2.44, "optB88-vdW": -2.81, "BEEF-vdW": -2.01}, "energy_per_area_in_rev-vdW-DF2_eV_per_nm²": -8.0, "tilt_of_each_tail_degrees": [53, 53], "thickness_Å": 11.7, "gauche_bonds_within_the_cell's_tails": 0, "each_molecule's_bonds_to_the_face_Å": ["S–Al 2.21", "S–Al 2.21"], "packings_relaxed_with_the_potential": 474, "DFT's_other_packings_above_it_eV_per_molecule": [0.07, 0.11]}, {"molecules_per_nm²": 2.56, "area_per_molecule_Å²": 39.1, "molecules_in_the_cell": 1, "k_points": "2×4", "energy_of_the_equation_per_molecule_eV": {"rev-vdW-DF2": -2.35, "r²SCAN+rVV10": -2.43, "optB88-vdW": -2.81, "BEEF-vdW": -2.01}, "energy_per_area_in_rev-vdW-DF2_eV_per_nm²": -6.0, "tilt_of_each_tail_degrees": [62], "thickness_Å": 9.1, "gauche_bonds_within_the_cell's_tails": 0, "each_molecule's_bonds_to_the_face_Å": ["S–Al 2.21"], "packings_relaxed_with_the_potential": 210, "DFT's_other_packings_above_it_eV_per_molecule": [0.2, 0.28, 0.33]}], "between_the_densities": {"molecules_per_nm²_with_the_lowest_energy_per_molecule": {"rev-vdW-DF2": 2.56, "r²SCAN+rVV10": 3.41, "optB88-vdW": 3.41, "BEEF-vdW": 2.56}, "one_density_is_within_0.05_eV_of_the_lowest_in_every_method": true, "energy_of_each_added_molecule_eV": {"from 2.56 to 3.41 per nm²": {"rev-vdW-DF2": -2.3, "r²SCAN+rVV10": -2.5, "optB88-vdW": -2.8, "BEEF-vdW": -2.0}, "from 3.41 to 5.11 per nm²": {"rev-vdW-DF2": -2.3, "r²SCAN+rVV10": -2.4, "optB88-vdW": -2.8, "BEEF-vdW": -1.3}}, "note": "An added molecule's energy is a small difference between two layers, which magnifies their errors several times."}, "structure_of_one_layer": {"molecules_per_nm²": 5.11, "cell_Å": [[4.491, -1.556, 0.0], [-0.898, 4.668, 0.0], [0.0, 0.0, 42.0]], "atoms_Å": ["Al 0.00 0.00 1.00 held", "O 2.92 -0.97 1.14 held", "O 3.87 1.45 1.14 held", "O 1.30 1.07 1.14 held", "Al 0.90 2.59 2.00 held", "Al 2.70 0.52 2.30", "O 0.62 4.05 3.31", "O -0.21 1.62 3.29", "O 2.30 2.11 3.30", "Al -0.00 0.00 4.18", "Al 0.91 2.59 4.64", "O -0.62 3.18 5.49", "O 1.09 0.96 5.52", "O 2.24 3.60 5.51", "Al 2.66 0.51 6.44", "Al 0.04 -0.08 6.78", "O 2.50 1.95 7.64", "O 1.60 -0.51 7.58", "O 4.20 -0.08 7.88", "Al 1.06 2.63 8.35", "S -2.19 0.25 10.41", "C -1.37 -1.11 11.34", "C -0.83 -0.62 12.67", "C -0.22 -1.77 13.47", "C 0.32 -1.35 14.84", "C 0.89 -2.52 15.63", "C 1.42 -2.14 17.01", "C 1.98 -3.33 17.79", "C 2.50 -2.97 19.18", "C 3.04 -4.16 19.96", "C 3.53 -3.82 21.36", "C 4.06 -5.03 22.13", "C 4.52 -4.70 23.54", "H -0.56 -1.52 10.73", "H -2.11 -1.90 11.49", "H -1.63 -0.14 13.25", "H -0.06 0.16 12.50", "H -0.99 -2.55 13.61", "H 0.58 -2.24 12.88", "H 1.10 -0.58 14.71", "H -0.49 -0.87 15.43", "H 0.11 -3.30 15.75", "H 1.70 -3.00 15.04", "H 0.62 -1.66 17.60", "H 2.21 -1.37 16.90", "H 2.80 -3.80 17.21", "H 1.20 -4.10 17.88", "H 3.29 -2.20 19.09", "H 1.68 -2.49 19.76", "H 3.86 -4.63 19.38", "H 2.24 -4.93 20.03", "H 2.71 -3.35 21.94", "H 4.33 -3.06 21.29", "H 4.89 -5.49 21.56", "H 3.26 -5.80 22.17", "H 3.69 -4.28 24.14", "H 5.33 -3.95 23.53", "H 4.90 -5.59 24.07", "H 3.67 -0.31 8.71"]}, "run_times": ["rev-vdW-DF2 relaxation of a molecule in VASP, with the learned potential PET-MAD-S choosing the steps, 2 runs (39 atoms): 254 to 431 s each on 32 vCPUs (AMD EPYC).", "single points of a molecule in VASP, in rev-vdW-DF2, optB88-vdW, BEEF-vdW (39 atoms): 370 s on 32 vCPUs (AMD EPYC).", "single points of a molecule in VASP, in r²SCAN+rVV10 (39 atoms): 375 s on 32 vCPUs (AMD EPYC).", "search over packings with the learned potential PET-MAD-S and D3, 13 runs (29 to 79 atoms): 110 to 562 s each on 16 vCPUs (AMD EPYC, Intel Xeon).", "rev-vdW-DF2 relaxation in VASP, with the learned potential PET-MAD-S choosing the steps, 14 runs (59 to 138 atoms): 597 to 9,879 s each on 32 vCPUs (AMD EPYC, Intel Xeon).", "rev-vdW-DF2 relaxation in VASP, with the learned potential PET-MAD-S choosing the steps, 4 runs (20 to 40 atoms): 443 to 859 s each on 16 vCPUs (AMD EPYC).", "single points in VASP, in rev-vdW-DF2, optB88-vdW, BEEF-vdW, 4 runs (59 to 138 atoms): 719 to 1,199 s each on 32 vCPUs (AMD EPYC, Intel Xeon).", "single points in VASP, in r²SCAN+rVV10, 6 runs (20 to 138 atoms): 353 to 1,517 s each on 32 vCPUs (AMD EPYC, Intel Xeon).", "single points in VASP, in rev-vdW-DF2, with spin, 3 runs (59 to 138 atoms): 330 to 738 s each on 32 vCPUs (AMD EPYC).", "single points in VASP, in rev-vdW-DF2, optB88-vdW, BEEF-vdW, 2 runs (20 to 40 atoms): 427 to 728 s each on 16 vCPUs (AMD EPYC).", "search over packings with the learned potential PET-MAD-S and D3, 6 runs (78 to 138 atoms): 553 to 1,546 s each on 32 vCPUs (AMD EPYC, Intel Xeon)."]}